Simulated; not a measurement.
{"formula": "Ag6SiO4(SeO4)", "space_group": "I4_1/amd", "property": "orbital make-up of the electronic states", "method": {"name": "r²SCAN, with Löwdin's projections of the states", "program": "our DFT code", "known_error": "In our tests on 61 crystals, our DFT code and VASP agreed within 0.05 eV on a centre and 1 point on a share nine times in ten, but another choice of orbitals often changes a share by 10 to 60% of itself, and typically moves a centre by 0.1 eV, or by 0.3 for an early metal's d and 0.7 for a metal's p."}, "notes": ["Our DFT code projects the states on free atoms' orbitals, made orthogonal by Löwdin's method, and our own script averages over energy, so counts and shares are approximate.", "A shell's centre is the mean energy of the middle 80% of its filled states, over all its element's atoms, and its marks are the means around their 10% and 90% points. Its count includes its share of the bonds, so a formally empty shell has one too.", "What a shell has below the lowest energy that is counted, as in the 2s bands of N, O and F, is left out, so its count can be short.", "Energies are from the Fermi level, and states are counted down to −12 eV. A shell may have gaps between its marks, so its centre is a mean and needn't be a level. Weight in a distant band can pull a mark far out, and the centre too.", "Densities of states are of both spins, and are converged to about 5%, except beside narrow peaks and in dips. Those at the Fermi level are averaged over about 0.1 eV, so beside a steep edge they take in its tail.", "The rest of the states lies in shells that aren't named, such as most elements' outer s, or in no orbital, as between the atoms. Most metals' empty p shells aren't projected on, so their neighbours' counts and shares take in part of that weight.", "These states are calculated without spin–orbit coupling, which would split Se 4p.", "The remaining notes are on the crystal's structure and ground state.", "r²SCAN puts Cu's and Ag's filled d levels too high, so such a compound's gap is typically 0.8 to 1.5 eV too narrow, and can close."], "values": {"filled_shells": {"Ag 4d": {"electrons_per_atom": 9.8, "centre_eV": -3.04, "lower_mark_eV": -4.7, "upper_mark_eV": -1.7}, "Si 3p": {"electrons_per_atom": 0.9, "centre_eV": -5.68, "lower_mark_eV": -6.5, "upper_mark_eV": -2.6}, "Se 4p": {"electrons_per_atom": 1.4, "centre_eV": -7.57, "lower_mark_eV": -7.9, "upper_mark_eV": -5.0}, "O 2p": {"electrons_per_atom": 5.0, "centre_eV": -4.4, "lower_mark_eV": -7.4, "upper_mark_eV": -1.6}}, "states_at_the_fermi_level_per_eV_per_atom": 0.018, "mean_states_per_eV_per_atom_in_ranges_from_the_fermi_level": {"−1.5 to 0 eV": 0.3, "−0.3 to 0 eV": 0.068, "0 to 0.3 eV": 0.019, "0 to 1.5 eV": 0.055}, "shares_at_the_fermi_level_percent": {"Ag 4d": 42, "O 2p": 39, "the rest": 19}, "states_at_the_fermi_level_per_eV_per_atom_of_its_element": {"Ag 4d": 0.02, "Si 3p": 0.0, "Se 4p": 0.0, "O 2p": 0.014}}, "structure": {"origin_choice": 2, "cell": {"a": 7.024, "c": 18.122}, "sites": [["Ag", "8e", 0, 0.25, 0.111], ["Ag", "16f", 0.2022, 0, 0], ["Si", "4a", 0, 0.75, 0.125], ["Se", "4b", 0, 0.25, 0.375], ["O", "16h", 0, 0.057, 0.4268], ["O", "16h", 0, 0.0577, 0.8231]], "relaxed_in": "r²SCAN", "starting_structure": "a guess, made by putting other elements into another crystal's structure, and relaxing or resizing it with learned potentials"}, "ground_state": {"method": "r²SCAN", "program": "our DFT code", "energy_above_hull_meV_per_atom": 0, "magnetic_order": "none"}, "notes_on_the_results": {"notes": ["Within 1.5 eV of the Fermi level the density of states, per eV and atom and averaged over about 0.1 eV, is highest (0.63) at the lower end of that range. Within 1.5 eV of the Fermi level it is lowest (0.013) at +0.05 eV."]}, "run_times": {"this_property": ["Our DFT code, r²SCAN single point with density of states (32 atoms, 6×6×6 k-mesh, 10×10×10 k-mesh for the density of states): 76 s on 16 vCPUs (AMD EPYC)."]}}